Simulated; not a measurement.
{"series": "Diffusion of S in place of Al, with one Al vacancy, along grain boundaries of Al3Sc (L12)", "what_changes": "the boundary", "about": "These values are gathered from the members' own records, and the series may have further members that aren't given here. A pair of members is compared in the methods that have both. The methods disagree on it if two put it in opposite orders, each by more than any stated margin, and it's otherwise too close to tell if one is within that margin. Signs are counted likewise. A percentage is null where the mean size is within the margin. Agreement between methods doesn't show that they're right.", "quantities": [{"quantity": "migration barrier in the easiest direction, in eV", "methods_and_checks": ["r²SCAN forms and saddles in the DFT code, from a learned potential's search, with the other methods as single points on those structures, scaled to their own lattices. They're at 0 K, with one defect in a small periodic cell. Each migration barrier counts from the lowest state in its own cell, so a boundary that binds the mover can have a higher one than the crystal and still carry more. A migration barrier leaves out the cost of forming the defect. Antisites weren't sought beside a guest, while one of the host's own defects stands for any small group that was found with that atom less or more. Too few measurements could be compared to pass or fail our migration barriers in conducting compounds. The mean error of r²SCAN was 1.56 eV for 3 loosely measured activation energies of guests in films of TiN (205% of their size, with all of ours too high). Such measurements disagree widely, and a film may have open gaps between its grains."], "members": [{"member": "Σ11 (113)[1-10] symmetric tilt boundary", "note": "At the boundary a lone Al vacancy's lowest form has antisites in r²SCAN. Those weren't sought systematically beside the guest, so the pair may be only metastable, and its values don't compare with that vacancy's.", "r²SCAN": 1.39, "PBEsol": 1.36, "RPBE": 1.24}, {"member": "Σ5 (210)[001] symmetric tilt boundary", "r²SCAN": 1.44, "PBEsol": 1.36, "RPBE": 1.21}, {"member": "Σ3 (112)[1-10] symmetric tilt boundary", "r²SCAN": 1.48, "PBEsol": 1.4, "RPBE": 1.29}, {"member": "Σ5 (310)[001] symmetric tilt boundary", "r²SCAN": 1.63, "PBEsol": 1.38, "RPBE": 1.31}], "agreement": {"margin": 0.05, "all methods": {"on_each_member's_sign": {"agree": 4, "disagree": 0}, "on_each_pair's_order": {"agree": 0, "disagree": 0, "too_close_to_tell": 6}}, "PBEsol against r²SCAN": {"on_each_member's_sign": {"agree": 4, "disagree": 0}, "on_each_pair's_order": {"agree": 0, "disagree": 0, "too_close_to_tell": 6}, "mean_difference": -0.11, "mean_absolute_difference_as_percent_of_the_mean_size": 7.4, "mean_absolute_difference_in_changes_between_members_as_percent_of_their_mean_size": 86.8}, "RPBE against r²SCAN": {"on_each_member's_sign": {"agree": 4, "disagree": 0}, "on_each_pair's_order": {"agree": 2, "disagree": 0, "too_close_to_tell": 4}, "mean_difference": -0.222, "mean_absolute_difference_as_percent_of_the_mean_size": 15.0, "mean_absolute_difference_in_changes_between_members_as_percent_of_their_mean_size": 72.4}}}, {"quantity": "segregation energy of the lowest state, in eV (negative where it's bound)", "methods_and_checks": ["r²SCAN forms and saddles in the DFT code, from a learned potential's search, with the other methods as single points on those structures, scaled to their own lattices. They're at 0 K, with one defect in a small periodic cell. Each migration barrier counts from the lowest state in its own cell, so a boundary that binds the mover can have a higher one than the crystal and still carry more. A migration barrier leaves out the cost of forming the defect. Antisites weren't sought beside a guest, while one of the host's own defects stands for any small group that was found with that atom less or more. Too few measurements could be compared to pass or fail our migration barriers in conducting compounds. The mean error of r²SCAN was 1.56 eV for 3 loosely measured activation energies of guests in films of TiN (205% of their size, with all of ours too high). Such measurements disagree widely, and a film may have open gaps between its grains. "], "members": [{"member": "Σ11 (113)[1-10] symmetric tilt boundary", "note": "At the boundary a lone Al vacancy's lowest form has antisites in r²SCAN. Those weren't sought systematically beside the guest, so the pair may be only metastable, and its values don't compare with that vacancy's.", "r²SCAN": -0.91, "PBEsol": -0.85, "RPBE": -0.76}, {"member": "Σ5 (210)[001] symmetric tilt boundary", "r²SCAN": -2.35, "PBEsol": -2.21, "RPBE": -2.06}, {"member": "Σ3 (112)[1-10] symmetric tilt boundary", "r²SCAN": -1.83, "PBEsol": -1.69, "RPBE": -1.5}, {"member": "Σ5 (310)[001] symmetric tilt boundary", "r²SCAN": -2.52, "PBEsol": -2.35, "RPBE": -2.18}], "agreement": {"margin": 0.05, "all methods": {"on_each_member's_sign": {"agree": 4, "disagree": 0}, "on_each_pair's_order": {"agree": 6, "disagree": 0}}, "PBEsol against r²SCAN": {"on_each_member's_sign": {"agree": 4, "disagree": 0}, "on_each_pair's_order": {"agree": 6, "disagree": 0}, "mean_difference": 0.128, "mean_absolute_difference_as_percent_of_the_mean_size": 6.7, "mean_absolute_difference_in_changes_between_members_as_percent_of_their_mean_size": 6.2}, "RPBE against r²SCAN": {"on_each_member's_sign": {"agree": 4, "disagree": 0}, "on_each_pair's_order": {"agree": 6, "disagree": 0}, "mean_difference": 0.277, "mean_absolute_difference_as_percent_of_the_mean_size": 14.6, "mean_absolute_difference_in_changes_between_members_as_percent_of_their_mean_size": 11.4}}}, {"quantity": "migration barrier in the easiest direction less the perfect crystal's, in eV", "methods_and_checks": ["r²SCAN forms and saddles in the DFT code, from a learned potential's search, with the other methods as single points on those structures, scaled to their own lattices. They're at 0 K, with one defect in a small periodic cell. Each migration barrier counts from the lowest state in its own cell, so a boundary that binds the mover can have a higher one than the crystal and still carry more. A migration barrier leaves out the cost of forming the defect. Antisites weren't sought beside a guest, while one of the host's own defects stands for any small group that was found with that atom less or more. Too few measurements could be compared to pass or fail our migration barriers in conducting compounds. The mean error of r²SCAN was 1.56 eV for 3 loosely measured activation energies of guests in films of TiN (205% of their size, with all of ours too high). Such measurements disagree widely, and a film may have open gaps between its grains."], "members": [{"member": "Σ11 (113)[1-10] symmetric tilt boundary", "note": "At the boundary a lone Al vacancy's lowest form has antisites in r²SCAN. Those weren't sought systematically beside the guest, so the pair may be only metastable, and its values don't compare with that vacancy's.", "r²SCAN": -0.01, "PBEsol": 0.01, "RPBE": 0.01}, {"member": "Σ5 (210)[001] symmetric tilt boundary", "r²SCAN": 0.04, "PBEsol": 0.01, "RPBE": -0.02}, {"member": "Σ3 (112)[1-10] symmetric tilt boundary", "r²SCAN": 0.08, "PBEsol": 0.05, "RPBE": 0.06}, {"member": "Σ5 (310)[001] symmetric tilt boundary", "r²SCAN": 0.23, "PBEsol": 0.03, "RPBE": 0.08}], "agreement": {"margin": 0.05, "all methods": {"on_each_member's_sign": {"agree": 0, "disagree": 0, "too_close_to_tell": 4}, "on_each_pair's_order": {"agree": 0, "disagree": 0, "too_close_to_tell": 6}}, "PBEsol against r²SCAN": {"on_each_member's_sign": {"agree": 0, "disagree": 0, "too_close_to_tell": 4}, "on_each_pair's_order": {"agree": 0, "disagree": 0, "too_close_to_tell": 6}, "mean_difference": -0.06, "mean_absolute_difference_as_percent_of_the_mean_size": 77.8, "mean_absolute_difference_in_changes_between_members_as_percent_of_their_mean_size": 86.8}, "RPBE against r²SCAN": {"on_each_member's_sign": {"agree": 2, "disagree": 0, "too_close_to_tell": 2}, "on_each_pair's_order": {"agree": 2, "disagree": 0, "too_close_to_tell": 4}, "mean_difference": -0.0525, "mean_absolute_difference_as_percent_of_the_mean_size": 69.4, "mean_absolute_difference_in_changes_between_members_as_percent_of_their_mean_size": 72.4}}}, {"quantity": "activation energy of that mover's dilute flux in the easiest direction less the perfect crystal's, in eV (with the segregation energy counted)", "methods_and_checks": ["r²SCAN forms and saddles in the DFT code, from a learned potential's search, with the other methods as single points on those structures, scaled to their own lattices. They're at 0 K, with one defect in a small periodic cell. Each migration barrier counts from the lowest state in its own cell, so a boundary that binds the mover can have a higher one than the crystal and still carry more. A migration barrier leaves out the cost of forming the defect. Antisites weren't sought beside a guest, while one of the host's own defects stands for any small group that was found with that atom less or more. Too few measurements could be compared to pass or fail our migration barriers in conducting compounds. The mean error of r²SCAN was 1.56 eV for 3 loosely measured activation energies of guests in films of TiN (205% of their size, with all of ours too high). Such measurements disagree widely, and a film may have open gaps between its grains. "], "members": [{"member": "Σ11 (113)[1-10] symmetric tilt boundary", "note": "At the boundary a lone Al vacancy's lowest form has antisites in r²SCAN. Those weren't sought systematically beside the guest, so the pair may be only metastable, and its values don't compare with that vacancy's.", "r²SCAN": -0.92, "PBEsol": -0.84, "RPBE": -0.75}, {"member": "Σ5 (210)[001] symmetric tilt boundary", "r²SCAN": -2.3, "PBEsol": -2.2, "RPBE": -2.08}, {"member": "Σ3 (112)[1-10] symmetric tilt boundary", "r²SCAN": -1.75, "PBEsol": -1.64, "RPBE": -1.44}, {"member": "Σ5 (310)[001] symmetric tilt boundary", "r²SCAN": -2.29, "PBEsol": -2.31, "RPBE": -2.1}], "agreement": {"margin": 0.05, "all methods": {"on_each_member's_sign": {"agree": 4, "disagree": 0}, "on_each_pair's_order": {"agree": 5, "disagree": 0, "too_close_to_tell": 1}}, "PBEsol against r²SCAN": {"on_each_member's_sign": {"agree": 4, "disagree": 0}, "on_each_pair's_order": {"agree": 5, "disagree": 0, "too_close_to_tell": 1}, "mean_difference": 0.0675, "mean_absolute_difference_as_percent_of_the_mean_size": 4.3, "mean_absolute_difference_in_changes_between_members_as_percent_of_their_mean_size": 8.8}, "RPBE against r²SCAN": {"on_each_member's_sign": {"agree": 4, "disagree": 0}, "on_each_pair's_order": {"agree": 5, "disagree": 0, "too_close_to_tell": 1}, "mean_difference": 0.222, "mean_absolute_difference_as_percent_of_the_mean_size": 12.3, "mean_absolute_difference_in_changes_between_members_as_percent_of_their_mean_size": 9.6}}}]}